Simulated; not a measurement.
{"film": "amorphous In–Ga–Zn oxide (In:Ga:Zn = 1:3:2)", "defect": "an added N₂ molecule", "series": "N₂ molecules in amorphous In–Ga–Zn oxide (In:Ga:Zn = 1:3:2), from site to site", "method": "Plane-wave PAW DFT in our DFT code, at the one k-point (¼, ¼, ¼) and at the film's own fixed lattice. r²SCAN found the structures, with the middle of a smooth cutoff at 330 eV in the searches and then at 540 eV. HSE06, DD-PBE0 and HISS are single points at those structures, at 510 eV. DD-PBE0 has 1/ε∞ = 0.294 of exact exchange, by the film's calculated ε∞, and HISS is a double range-separated hybrid. An even number of electrons was relaxed without spin, and then tested for a lower magnetic state in r²SCAN, but not in the hybrids. \"HSE06, relaxed\" is no single point, but has each structure converged again in HSE06. At each charge DFT relaxed starting structures about the site. Where a first round of those gave a form of the wanted sort, with an even number of electrons, a learned potential proposed more. The lowest form of that sort was taken, which needn't be the lowest in the cell. Where hops were searched, it then settled, step by step, into any lower minimum that it reaches with its charge kept, either over less than 0.2 eV or, if that minimum is no hop away, by a way no higher than its lowest hop. The film wasn't annealed about it. Only whole, neutral N₂ was searched. The first starts lay within about 3.5 Å of the chosen O, and were followed wherever they relaxed to. No dispersion correction was added, which would lower a molecule's energy in the film. Its turning and rattling are treated as harmonic vibrations, which is crude in a wide void. A formation energy counts from the free molecule at rest. The edges are from a 2×2×2 mesh through Γ. Electrons that spread over more than a quarter of the atoms are the band's, and give no value. Atoms' charges and spins, lengths and harmonic wavenumbers are r²SCAN's, the last with all but the defect's own atoms held. A free energy adds the ideal gases, those atoms' modes and an O₂'s spin states, less the chosen O's three modes for each O of the film that those atoms include or replace, and no other change in the film's vibrations or edges. To see whether the glass itself had relaxed, each of r²SCAN's forms was undone and relaxed, which can miss a gain. A form one hop away wasn't, and may include one. It's the end of a hop that was recorded, and others may end lower. In, Ga and Zn count as bonded to O, F or N within 2.65, 2.35 and 2.5 Å, and to Cl within 0.35 more. Two anions are bonded within 2.1 Å, or 2.3 with Cl. A metal's count of O leaves out an added O₂. Its bond to O is broken or made if it passes that length by 0.15 Å on both sides. Coordinates are in Å from the middle of the defect's anions, or from the O that has most of a lone hole, as are a form's distances to the chosen site and to other forms. The film's change leaves out any atom that is added or taken out, with its bonds.", "film's_making": "The film is modelled by 8 cubic, periodic and stoichiometric cells of 168 atoms, with no surface and no hydrogen of their own. A learned potential cooled each from a melt, at 10 K/ps from 1,900 to 700 K, at no pressure. r²SCAN relaxed the cells to zero pressure, though a cube keeps a shear stress of about 1 GPa, and aged them: it put a vacancy (neutral, and +2) or a proton at each O, or a hydride beside each metal atom, relaxed, undid that and relaxed again, and kept any form that was over 0.04 eV lower with no O–O or metal–metal bond. A wider search can still find lower ones. A sputtered or ALD film isn't made so, and its structure may differ.", "known_errors": "At 30 sites of ten such defects in three compositions, r²SCAN's search was repeated with up to twice the starts and other random shakes. Of their 55 forms, 51 kept their energy within 0.05 eV. The other four differed by 0.3 to 0.5 eV (20 to 35% of r²SCAN's mean gap), two each way, so a search can miss a lower form. In cells four times as large, relaxed again in r²SCAN at the lower cutoff and with no new search, 55 formation energies moved by 0.13 eV, and 39 levels by 0.12 (root mean squares; both about 9% of that gap). Those of charged added O, of two holes and of two trapped electrons moved by up to 0.5. At the same structures, 16 r²SCAN levels differed in VASP by 0.04 eV, and 47 formation energies by 0.08 (root mean squares; 3 and 6% of that gap).", "lab_check": "No energy or level of this defect in an amorphous film was compared with a measurement, so those and their trends with composition are unchecked.", "cell": {"atoms": "In12 Ga36 Zn24 O96", "side_Å": 12.89, "film's_density_g/cm³": 5.48}, "site": "cell 5, site 132, an O that was chosen beside its cell's widest void", "cell's_gap_eV": {"r²SCAN": 1.63, "HSE06": 2.81, "DD-PBE0": 3.96, "HISS": 3.77, "HSE06, relaxed": 2.85}, "charges": [{"charge": "0", "starting_structures": "27", "it_is": "an N₂ molecule", "bonds": ["N–N at 1.093 Å"], "its_anions": [{"atom": "N", "its_metals_(and_how_many_O_each_has)": "none", "Bader_charge_e": -0.04}, {"atom": "N", "its_metals_(and_how_many_O_each_has)": "none", "Bader_charge_e": -0.02}], "from_the_chosen_site_Å": 2.31, "film's_change": {"furthest_move": "O by 0.39 Å"}, "atoms_within_3.5_Å_xyz": "N -0.19 -0.47 -0.20; N 0.19 0.47 0.20; O -1.31 -0.35 2.32; O 2.63 0.58 -0.66; O 0.41 1.44 -2.42; Zn -2.24 -1.67 1.18; O -0.88 2.94 -0.46; Ga 0.64 3.14 0.62; Ga 0.18 -1.59 2.89; O 1.82 -2.54 -1.07; O -2.96 -1.36 -0.57; O -0.55 -1.65 -2.83; O 1.50 -0.12 2.98; Ga 2.09 1.79 -1.92; In 3.16 -1.28 0.01; O -0.72 -2.90 1.65; Zn 0.73 -3.32 0.41; O 2.07 -2.35 1.55", "its_own_atoms'_wavenumbers_cm⁻¹": [2403, 248, 231, 197, 144, 99], "formation_energy_eV": {"r²SCAN": 0.54, "HSE06": 0.91, "DD-PBE0": 0.87, "HISS": 0.79, "HSE06, relaxed": 0.91}, "to_add_for_a_free_energy_eV": {"against": "1 bar of N₂", "100 °C": 0.59}}], "note_on_the_runs": "A run of rough relaxations has up to four, with the time of all and the steps of the longest.", "run_times": ["rough r²SCAN relaxations of a search, in our DFT code, 8 runs (168 to 170 atoms): 71 to 813 s each on 4 vCPUs (AMD EPYC, Intel Xeon).", "relaxations with a learned potential, and not DFT (170 atoms): 6 s on one shared H100.", "r²SCAN relaxation and single point, in our DFT code, 2 runs (168 to 170 atoms): 201 to 268 s each on 8 vCPUs (AMD EPYC, Intel Xeon).", "single points in HSE06, DD-PBE0, HISS, with the search for lower states, in our DFT code (170 atoms): 52 s on one H100.", "HSE06 relaxation and single point, in our DFT code (170 atoms): 28 s on one H100.", "r²SCAN force constants by finite differences, in our DFT code, 2 runs (168 to 170 atoms): 959 to 1,312 s each on 8 vCPUs (Intel Xeon).", "the molecule N₂ in each method, with its modes, in our DFT code (2 atoms): 301 s on 8 vCPUs (Intel Xeon).", "rough r²SCAN relaxations of a search, in our DFT code (168 atoms): 69 s on 8 vCPUs (AMD EPYC).", "single points in HSE06, DD-PBE0, HISS, with the search for lower states, in our DFT code (168 atoms): 50 s on one H200.", "HSE06 relaxation and single point, in our DFT code (168 atoms): 25 s on one H200.", "single points in r²SCAN, HSE06, DD-PBE0, HISS, with the search for lower states, in our DFT code (168 atoms): 118 s on one H200.", "single points in HSE06, with the search for lower states, in our DFT code (168 atoms): 45 s on one H100."]}